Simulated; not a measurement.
{"material": "Fdd2 Y₃Ge₅(010) on P6₃mc MgTe(11-20)", "family": "metals on semiconductors and insulators", "design": {"substrate": "MgTe", "film": "Y3Ge5", "fit": 1}, "method": "One abrupt interface between two stoichiometric slabs in vacuum, at 0 K, with the film strained to the substrate. Each crystal was relaxed beforehand in r²SCAN+rVV10 in VASP. The learned potential PET-MAD ranked its faces and endings, and with D3 chose the arrangement, and but for a ferromagnet set the film's thinning and inner displacements and each slab's far face, which DFT holds as they are. r²SCAN+rVV10 in our DFT code (PAW, 480 eV, dipole correction) relaxed up to 6 Å on each side of the interface, and the same atoms of each slab alone, for up to three pairs of endings. The values are those of the pair with the highest work of separation less what its two cuts cost in the potential. Band edges are those of the unstrained bulk crystals in HSE06, plus any spin–orbit shift from r²SCAN in VASP, lined up by the atoms' potentials in each slab's middle, and followed to the interface along any field there.", "check_against_measurements": {"summary": "The barriers were compared with published measurements on 249 pairs, whatever face was measured and with a pair's two barriers related by its measured gap, and were 0.45 eV off for electrons and 0.53 for holes (root mean square), with the largest misses on wide gaps. Their differences between two substrates under one metal beat predicting none, though for electrons only narrowly without the gaps of over 5 eV, but those between two metals on one substrate didn't: they were 0.44 eV off against 0.38, though 70% of those measured at 0.2 eV or more had the right sign. The works were compared with those of 62 pairs, mostly from liquid drops on ceramics or glass and then raised by 28% (the median by which the solid metals' calculated surface energies exceed their liquids' measured surface tensions), and were 0.76 J/m² too high on average, most of all on nitrides, SiC and diamond, and their differences were worse than predicting none (1.04 against 0.54 J/m²). The dipole is unchecked. Where two metals' barriers were calculated to differ by 0.65 eV or more, the measured difference was typically a third of that, so a ranking of metals is the calculation's, and may not hold in real contacts. The 25 electron barriers that were calculated at 0.6 eV or less, with 1.5 eV or more for holes, were 0.5 eV too low on average. About a fifth of the library was added after this comparison: most of its magnets, ordered alloys and semimetals, every crystal of over 24 atoms, and those with Pr, Nd or a noble gas. Eleven electron barriers with those metals, seven of them Cr's, were then 0.77 eV off, or 0.43 without Cr on BN, which was 2.2 eV too low. Three more were stopped unfinished.", "properties": {"electron barrier": {"bar": "missed, with an error in a change of substrate of 0.63 eV, against a bar of 0.40 and 1.31 for predicting no change", "least_change_taken_as_resolved": "0.65 eV"}, "hole barrier": {"bar": "missed, with an error in a change of substrate of 0.80 eV, against a bar of 0.40 and 1.71 for predicting no change", "least_change_taken_as_resolved": "0.8 eV"}}, "failed": {"a barrier's change between two metals on one substrate": "an error of 0.44 eV, against a bar of 0.40 and 0.38 for predicting no change", "work of separation": "an error in a change of 1.04 J/m², against a bar of 0.45 and 0.54 for predicting no change"}}, "known_limit": "Against measurements of liquid metals on crystals with a gap, this method's works of separation did worse than predicting no change. They are those of ideal, clean faces, and can be many times the measured ones, above all on diamond, SiC and nitrides. Where a line on other endings gives only their values, their warnings weren't printed. Such an ending may have a field, charge in its bands, next to no gap or rearranged atoms, as about half of those in a test of junctions did.", "warnings": ["Nothing tests whether the two crystals would react, or whether this interface could be grown. Other faces, endings or oxygen contents can give very different values."], "substrate": {"formula": "MgTe", "space_group": "P6_3mc", "lattice_lengths_A": [4.554, 4.554, 7.436], "face": "(11-20)", "cells_in_the_ending": 1, "outer_planes_before_relaxing": "Mg₂Te₂, Mg₂Te₂ at 2.3 Å", "hse06_gap_eV": 3.11, "spin_orbit_coupling_included": true, "bare_ionisation_energy_eV": 6.21, "bare_electron_affinity_eV": 3.1}, "film": {"formula": "Y3Ge5", "space_group": "Fdd2", "lattice_lengths_A": [5.744, 17.311, 13.691], "face": "(010)", "cells_in_the_ending": 1, "outer_planes_before_relaxing": "YGe, Ge at 1.1 Å, YGe at 1.5 Å, YGe at 2.9 Å", "bare_work_function_eV": 3.56}, "fit": "3 cells of Y₃Ge₅(010) on 2 of MgTe(11-20), with [101] along [0001], in 117.3 Å² and 136 atoms; the film is strained by +2.2% and −2.7% in the plane and +0.4% along its normal", "values": {"electron_barrier_eV": 1.41, "hole_barrier_eV": 1.7, "work_of_separation_J_per_m2": 0.76, "shortest_distance_across_A": 2.64, "interface_dipole_eV": -0.95}, "standard_errors": {"work_of_separation_J_per_m2": 0.01, "electron_barrier_eV": 0.08, "hole_barrier_eV": 0.08, "interface_dipole_eV": 0.1, "shortest_distance_across_A": 0.02}, "definitions": {"electron_barrier_eV": "The substrate's conduction edge less the Fermi level.", "hole_barrier_eV": "The Fermi level less the substrate's valence edge.", "work_of_separation_J_per_m2": "The energy to part the interface into two relaxed slabs, with the film still strained.", "shortest_distance_across_A": "The shortest distance between an atom of the substrate and one of the film.", "interface_dipole_eV": "How far joining raises the film's levels against the substrate's, from where a common vacuum level puts them.", "standard_errors": "Rough allowances for tied endings, a field in a slab or charge in r²SCAN's bands. They aren't statistical, and leave out the method's own error."}, "search": ["the learned potential PET-MAD, with D3's dispersion, relaxed 32 placings of 2 pairs of endings, and has a work of separation of 0.81 J/m² for this one", "MgTe ends, before relaxing and in one cell of its face, in Mg₂Te₂, Mg₂Te₂ at 2.3 Å", "Y₃Ge₅ ends, before relaxing and in one cell of its face, in YGe, Ge at 1.1 Å, YGe at 1.5 Å, YGe at 2.9 Å"], "other_endings": ["in the same DFT with Y₃Ge₅ ending in Ge, YGe at 0.4 Å, YGe at 1.7 Å, Ge at 2.1 Å, which ranks 0.02 J/m² behind: electron barrier 1.57 eV, hole barrier 1.54 eV, dipole −0.76 eV and work of separation 0.73 J/m²", "another pair of endings ties with the first, in this ranking or in the potential's alone, so its values could have come first"], "bonding": "shortest distance across 2.64 Å (Ge–Mg, the film's atom first); contacts within 1.17 times their covalent radii and 0.7 Å of both atoms' shortest: Ge–Mg 3.4 per nm² at 2.64–2.88 Å, Y–Te 4.3 per nm² at 2.97–3.54 Å, Y–Mg 0.9 per nm² at 3.38 Å", "structure": {"cell_A": [[7.436, 0.0, 0.0], [0.0, 15.777, 0.0], [0.0, 0.0, 43.2]], "symbols": "Mg Mg Te Te Mg Mg Te Te Mg Mg Te Te Mg Mg Te Te Mg Mg Te Te Mg Mg Te Te Mg Mg Te Te Mg Mg Te Te Mg Mg Te Te Mg Mg Te Te Mg Mg Te Te Mg Mg Te Te Mg Mg Te Te Mg Mg Te Te Mg Mg Te Te Mg Mg Te Te Ge Y Ge Ge Y Ge Y Ge Ge Y Ge Ge Y Ge Y Ge Ge Y Ge Ge Y Ge Y Ge Ge Y Ge Ge Y Ge Y Ge Ge Y Ge Ge Y Ge Y Ge Ge Y Ge Ge Y Ge Y Ge Ge Y Ge Ge Y Ge Y Ge Ge Y Ge Ge Y Ge Y Ge Ge Y Ge Ge Y Ge Y Ge", "substrate_atoms": 64, "positions_from_the_learned_potential_A": [[7.11, 0.87, 7.37], [3.4, 7.03, 7.37], [4.57, 1.47, 6.65], [0.86, 6.43, 6.65], [0.06, 5.28, 9.03], [3.77, 2.61, 9.03], [4.67, 5.27, 9.1], [0.95, 2.62, 9.1], [0.02, 1.31, 11.38], [3.74, 6.57, 11.38], [4.66, 1.31, 11.38], [0.95, 6.57, 11.38], [0.02, 5.26, 13.66], [3.74, 2.63, 13.66], [4.66, 5.26, 13.66], [0.95, 2.63, 13.66], [0.02, 1.31, 15.93], [3.74, 6.57, 15.93], [4.66, 1.31, 15.93], [0.95, 6.57, 15.93], [0.11, 5.4, 18.35], [3.74, 2.64, 18.21], [4.74, 5.26, 18.23], [0.96, 2.75, 18.09], [7.24, 1.2, 20.04], [3.88, 6.58, 20.49], [4.55, 1.43, 20.62], [1.1, 6.54, 20.85], [0.24, 4.86, 23.05], [3.64, 3.08, 22.79], [4.96, 5.61, 22.91], [0.89, 2.33, 22.24], [7.11, 8.76, 7.37], [3.4, 14.91, 7.37], [4.57, 9.36, 6.65], [0.86, 14.32, 6.65], [0.06, 13.17, 9.03], [3.77, 10.5, 9.03], [4.67, 13.16, 9.1], [0.95, 10.51, 9.1], [0.02, 9.2, 11.38], [3.74, 14.46, 11.38], [4.66, 9.2, 11.38], [0.95, 14.46, 11.38], [0.02, 13.15, 13.66], [3.74, 10.52, 13.66], [4.66, 13.15, 13.66], [0.95, 10.52, 13.66], [0.02, 9.2, 15.93], [3.74, 14.46, 15.93], [4.66, 9.2, 15.93], [0.95, 14.46, 15.93], [0.01, 13.0, 18.1], [3.73, 10.54, 18.17], [4.67, 13.16, 18.17], [0.95, 10.39, 18.31], [0.11, 9.2, 20.73], [3.66, 14.58, 20.34], [4.78, 9.16, 20.34], [0.91, 14.46, 20.27], [7.44, 13.27, 22.56], [3.69, 10.33, 22.56], [4.63, 12.97, 22.36], [0.94, 10.67, 23.02], [7.25, 14.31, 36.55], [2.37, 6.74, 36.25], [2.45, 9.72, 36.42], [0.1, 12.32, 35.12], [7.3, 9.38, 34.96], [2.43, 11.66, 34.74], [6.16, 14.59, 33.49], [5.64, 11.67, 33.48], [1.0, 8.43, 32.45], [1.08, 11.88, 32.1], [1.37, 14.99, 32.02], [2.6, 9.74, 30.71], [4.8, 11.88, 30.6], [7.18, 13.7, 30.28], [7.38, 9.23, 29.24], [1.8, 11.61, 29.14], [6.38, 11.71, 28.11], [3.53, 9.37, 27.76], [3.89, 12.33, 27.78], [1.4, 14.99, 26.43], [1.24, 11.94, 26.16], [1.12, 8.9, 25.82], [5.15, 12.0, 25.13], [6.98, 14.34, 24.94], [2.29, 3.79, 36.55], [4.85, 12.0, 36.25], [4.93, 14.98, 36.42], [2.58, 1.8, 35.12], [2.35, 14.64, 34.96], [4.91, 1.14, 34.74], [1.2, 4.07, 33.49], [0.68, 1.15, 33.48], [3.48, 13.69, 32.45], [3.56, 1.36, 32.1], [3.85, 4.47, 32.02], [5.08, 15.0, 30.71], [7.28, 1.36, 30.6], [2.22, 3.18, 30.28], [2.44, 14.51, 29.26], [4.34, 1.11, 29.19], [1.34, 1.19, 28.12], [6.09, 14.64, 27.75], [6.35, 1.83, 27.72], [3.84, 4.47, 26.56], [3.66, 1.47, 26.36], [3.64, 14.23, 26.1], [0.11, 1.4, 25.01], [2.12, 3.69, 24.91], [4.77, 9.05, 36.55], [7.33, 1.48, 36.25], [7.41, 4.46, 36.42], [5.06, 7.06, 35.12], [4.83, 4.12, 34.96], [7.39, 6.4, 34.74], [3.68, 9.33, 33.49], [3.16, 6.41, 33.48], [5.96, 3.17, 32.45], [6.04, 6.62, 32.1], [6.33, 9.73, 32.02], [0.12, 4.48, 30.71], [2.32, 6.62, 30.6], [4.7, 8.44, 30.28], [4.92, 4.0, 29.27], [6.84, 6.34, 29.13], [3.86, 6.48, 28.12], [1.08, 4.1, 27.74], [1.4, 7.07, 27.66], [6.28, 9.65, 26.43], [6.11, 6.71, 26.21], [6.07, 3.7, 25.95], [2.73, 6.63, 24.95], [4.33, 9.16, 24.93]], "relaxed_positions_A": [[7.11, 0.87, 7.37], [3.4, 7.03, 7.37], [4.57, 1.47, 6.65], [0.86, 6.43, 6.65], [0.06, 5.28, 9.03], [3.77, 2.61, 9.03], [4.67, 5.27, 9.1], [0.95, 2.62, 9.1], [0.02, 1.31, 11.38], [3.74, 6.57, 11.38], [4.66, 1.31, 11.38], [0.95, 6.57, 11.38], [0.02, 5.26, 13.66], [3.74, 2.63, 13.66], [4.66, 5.26, 13.66], [0.95, 2.63, 13.66], [0.02, 1.31, 15.93], [3.74, 6.57, 15.93], [4.66, 1.31, 15.93], [0.95, 6.57, 15.93], [0.11, 5.39, 18.36], [3.75, 2.63, 18.24], [4.74, 5.25, 18.23], [0.96, 2.74, 18.09], [7.23, 1.18, 20.04], [3.94, 6.57, 20.53], [4.54, 1.43, 20.64], [1.14, 6.54, 20.82], [0.3, 4.83, 22.97], [3.64, 3.12, 22.84], [5.03, 5.62, 22.98], [0.91, 2.26, 22.25], [7.11, 8.76, 7.37], [3.4, 14.91, 7.37], [4.57, 9.36, 6.65], [0.86, 14.32, 6.65], [0.06, 13.17, 9.03], [3.77, 10.5, 9.03], [4.67, 13.16, 9.1], [0.95, 10.51, 9.1], [0.02, 9.2, 11.38], [3.74, 14.46, 11.38], [4.66, 9.2, 11.38], [0.95, 14.46, 11.38], [0.02, 13.15, 13.66], [3.74, 10.52, 13.66], [4.66, 13.15, 13.66], [0.95, 10.52, 13.66], [0.02, 9.2, 15.93], [3.74, 14.46, 15.93], [4.66, 9.2, 15.93], [0.95, 14.46, 15.93], [0.02, 12.98, 18.11], [3.74, 10.55, 18.18], [4.67, 13.16, 18.16], [0.96, 10.37, 18.31], [0.14, 9.21, 20.77], [3.67, 14.57, 20.36], [4.81, 9.15, 20.33], [0.92, 14.45, 20.26], [7.47, 13.27, 22.58], [3.73, 10.3, 22.58], [4.65, 12.95, 22.35], [0.99, 10.67, 23.02], [7.18, 14.32, 36.59], [2.31, 6.75, 36.29], [2.38, 9.73, 36.46], [0.04, 12.32, 35.17], [7.24, 9.39, 35.01], [2.36, 11.67, 34.78], [6.09, 14.59, 33.53], [5.57, 11.68, 33.52], [0.93, 8.44, 32.49], [1.02, 11.88, 32.14], [1.3, 15.0, 32.06], [2.53, 9.75, 30.75], [4.73, 11.89, 30.64], [7.11, 13.71, 30.33], [7.33, 9.21, 29.27], [1.75, 11.59, 29.12], [6.32, 11.71, 28.13], [3.51, 9.39, 27.74], [3.84, 12.33, 27.81], [1.39, 15.01, 26.44], [1.19, 11.97, 26.16], [1.13, 8.87, 25.89], [5.1, 12.03, 25.14], [6.97, 14.35, 24.94], [2.22, 3.8, 36.59], [4.79, 12.01, 36.29], [4.86, 14.99, 36.46], [2.51, 1.81, 35.17], [2.28, 14.65, 35.01], [4.84, 1.15, 34.78], [1.13, 4.08, 33.53], [0.62, 1.16, 33.52], [3.41, 13.7, 32.49], [3.5, 1.37, 32.14], [3.78, 4.48, 32.06], [5.01, 15.01, 30.75], [7.21, 1.37, 30.64], [2.15, 3.19, 30.33], [2.38, 14.5, 29.29], [4.29, 1.08, 29.18], [1.29, 1.19, 28.16], [6.05, 14.65, 27.75], [6.31, 1.84, 27.75], [3.81, 4.51, 26.58], [3.6, 1.51, 26.37], [3.61, 14.21, 26.11], [0.1, 1.41, 25.03], [2.1, 3.73, 24.93], [4.7, 9.06, 36.59], [7.26, 1.49, 36.29], [7.34, 4.47, 36.46], [4.99, 7.07, 35.17], [4.76, 4.13, 35.01], [7.32, 6.41, 34.78], [3.61, 9.34, 33.53], [3.1, 6.42, 33.52], [5.89, 3.18, 32.49], [5.97, 6.63, 32.14], [6.26, 9.74, 32.06], [0.05, 4.49, 30.75], [2.25, 6.63, 30.64], [4.63, 8.45, 30.33], [4.86, 3.98, 29.32], [6.77, 6.32, 29.11], [3.88, 6.51, 28.19], [1.03, 4.11, 27.74], [1.39, 7.06, 27.71], [6.31, 9.69, 26.41], [6.08, 6.75, 26.17], [5.99, 3.65, 25.96], [2.74, 6.67, 24.98], [4.41, 9.14, 24.94]], "largest_force_eV_per_A": 0.017}, "run_times": ["structure search with the learned potential PET-MAD and D3 (136 atoms): 223 s on 16 vCPUs (AMD EPYC).", "r²SCAN+rVV10 potentials and edges of a bulk crystal in our DFT code (4 atoms): 13 s on 16 vCPUs (AMD EPYC).", "HSE06 band edges of a bulk crystal in our DFT code (4 atoms): 11 s on 16 vCPUs (AMD EPYC).", "r²SCAN+rVV10 relaxation of a slab in our DFT code, 5 runs (64 to 136 atoms): 29 to 571 s each on 16 vCPUs (AMD EPYC).", "r²SCAN+rVV10 single point of a slab in our DFT code, 5 runs (64 to 136 atoms): 39 to 619 s each on 16 vCPUs (AMD EPYC, Intel Xeon)."]}